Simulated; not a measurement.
{"formula": "TcBe8Al3", "space_group": "P3m1", "property": "Bader charges", "method": {"name": "r²SCAN, with Bader's analysis of the density", "program": "our DFT code", "known_error": "In our tests on over 100 crystals, our DFT code's and VASP's mean charges of an element differed by 0.01 e in the median, and by about 0.3 e at most, in perchlorates, where our DFT code's match a calculation with all the electrons."}, "notes": ["Sites are numbered by element in the order of the structure's list, and are given only where an element's atoms differ by 0.05 e or more.", "A Bader charge is not an oxidation state: in a salt it's usually smaller, and in an alloy it also counts how the atoms share the space.", "Our own script averages the atoms' charges, and gives any maximum of the density on a bond between two like atoms of a non-metal or metalloid to those atoms.", "Electrons between the atoms, as in an electride, count as an atom's unless the density has a maximum there."], "caution": "Some of these results are doubtful; see the notes after them.", "structure": {"cell": {"a": 4.424, "c": 7.052}, "sites": [["Tc", "1a", 0, 0, 0], ["Be", "1b", "1/3", "2/3", 0.0553], ["Be", "1b", "1/3", "2/3", 0.5499], ["Be", "3d", 0.164, 0.836, 0.3041], ["Be", "3d", 0.499, 0.501, 0.8097], ["Al", "1a", 0, 0, 0.6321], ["Al", "1c", "2/3", "1/3", 0.1059], ["Al", "1c", "2/3", "1/3", 0.4959]], "relaxed_in": "r²SCAN", "starting_structure": "a guess, made by putting other elements into another crystal's structure, and relaxing or resizing it with learned potentials"}, "values": {"mean_charges_e": {"Tc": -4.33, "Be": null, "Al": 1.1}, "charges_of_unlike_sites_e": {"Al1": 1.24, "Al2": 1.87, "Al3": 0.19}, "mean_basin_volumes_Å3": {"Tc": 30.6, "Be": 5.8, "Al": 9.4}, "electrons_outside_the_atoms_per_formula_unit": null}, "ground_state": {"method": "r²SCAN", "program": "our DFT code", "energy_above_hull_meV_per_atom": 0, "magnetic_order": "none"}, "notes_on_the_results": {"notes": ["The density has maxima away from the nuclei, whose 3.72 electrons per formula unit belong to no atom.", "Some are so faint that a small change of the density could remove them. Be has +0.59 e with them and about +0.13 without, so its charge is not settled.", "The basins leave out 12% of the cell, where the density is under 0.001 electrons per bohr³ or belongs to no atom."]}, "run_times": {"this_property": ["Our DFT code, r²SCAN single point with Bader charges (12 atoms, 847 k-points): 2.0 min on 4 vCPUs (Intel Xeon)."]}}